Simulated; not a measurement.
{"subject": "Segregation of As to the Σ3 (111)[1-10] symmetric tilt boundary of Cu (fcc)", "series": ["Guests at the Σ3 (111)[1-10] symmetric tilt boundary of Cu (fcc), in which the guest changes", "As at the grain boundaries of Cu (fcc), in which the boundary changes", "As at the Σ3 (111)[1-10] symmetric tilt boundary of fcc metals, in which the host changes"], "method": "Plane-wave PAW r²SCAN, at a cutoff of 450 eV, with no spin–orbit coupling, zero-point energy or entropy. The periodic cell has 144 sites and one guest for every 0.66 nm² of the boundary, 8.8 Å from its images. Its size is fixed, and its second boundary, whose atoms are held, is 12.4 Å away. The learned potential PET-MAD proposed forms at the boundary from 15 starts. r²SCAN relaxed 2 of those forms, mostly the likeliest to be lowest. The perfect crystal, in a cell of 108 sites, was searched likewise. The starts had the guest both on sites and in holes, and an atom that it replaces goes to the perfect crystal. A guest beside a vacancy wasn't tried, and a large one may lie lower there. Relaxations ran to 0.015 eV/Å, looser than the program's default, on 6 k-points with a Gaussian smearing of 0.25 eV. Each energy is a single point on 35 k-points, at a smearing of 0.15 eV, with a search for lower electronic states, extrapolated to no smearing. In those the program solves a few k-points and interpolates to the rest, which isn't its default, and the search's trials take a coarser mesh. The other cells' meshes are about as dense. The other methods are such single points on r²SCAN's lowest structures, scaled to their own volume of Cu: PBEsol (360 eV, lengths × 0.9964) and RPBE (360 eV, lengths × 1.0269). Neighbours are an element's atoms up to 1.25 times as far as its nearest. A segregation energy is a form's energy less that of the guest's lowest form in the perfect crystal, so a negative one means that the boundary binds it. Whether the guest would dissolve or precipitate isn't tested.", "known_errors": "In our tests on 14 cases in metals, twice the area moved the lowest segregation energy by 0.04 eV on average (6% of the mean size, and at most 0.20 eV), and the change in the work of separation by 0.05 eV on average (5% of the mean size, and at most 0.39 eV). Harder searches on other potentials found a form over 0.05 eV lower, in the bulk or at the boundary, in none of 40 random cases, and on the faces in 1 of 40.", "lab_check": "This sort missed its lab check, of segregation energies in metals. Differences between guests' enthalpies in one metal were off by 0.43 eV, or 139% of their measured size. The median of three of our higher-energy boundaries stood for a polycrystal. Ours is the lowest site's energy at 0 K, while a measurement is made hot, and averages over many sites.", "clean_boundary": {"method": "r²SCAN", "crystal": "fcc", "sigma": 3, "disorientation_deg": 60.0, "energy_J_m2": 0.024, "excess_volume_A": -0.0, "work_of_separation_J_m2": 3.15, "roomiest_hole_radius_A": 1.79, "roomiest_hole_radius_in_the_bulk_A": 1.79, "repeat_in_coincidence_cells": 1, "found_by": "A search of 3,379 trials on interatomic potentials, ranked by the learned PET-MAD, varied the grains' slide, the boundary's number of atoms and its repeat, at the crystal's composition. r²SCAN relaxed the lowest candidates, and this is the lowest of those that ended soundly, or the simplest that ties with it."}, "in_the_perfect_crystal": [{"form": "in place of Cu", "r²SCAN": {"site_without_the_guest": {"neighbours": "12 Cu at a mean 2.53 Å", "Voronoi_volume_A3": 11.4}, "guest_to_neighbours_A": {"Cu": [2.57, 2.57, 2.57, 2.57, 2.57, 2.57, 2.57, 2.57, 2.57, 2.57, 2.57, 2.57]}, "guest_Voronoi_volume_A3": 12.0, "largest_move_of_the_host_A": 0.04, "guest_Bader_charge_e": -0.37}}], "at_the_boundary": [{"form": "in place of Cu, on the plane", "such_places_per_nm2": 18.06, "r²SCAN": {"site_without_the_guest": {"neighbours": "12 Cu at a mean 2.53 Å", "Voronoi_volume_A3": 11.4}, "guest_to_neighbours_A": {"Cu": [2.56, 2.56, 2.56, 2.56, 2.56, 2.56, 2.56, 2.57, 2.57, 2.57, 2.57, 2.57]}, "guest_Voronoi_volume_A3": 11.9, "largest_move_of_the_host_A": 0.07, "guest_Bader_charge_e": -0.38, "segregation_energy_eV": -0.02}}, {"form": "in place of Cu, 2.1 Å from the plane", "such_places_per_nm2": 36.13, "r²SCAN": {"site_without_the_guest": {"neighbours": "12 Cu at a mean 2.53 Å", "Voronoi_volume_A3": 11.4}, "guest_to_neighbours_A": {"Cu": [2.56, 2.56, 2.56, 2.56, 2.56, 2.56, 2.57, 2.57, 2.57, 2.57, 2.58, 2.58]}, "guest_Voronoi_volume_A3": 11.9, "largest_move_of_the_host_A": 0.06, "guest_Bader_charge_e": -0.37}}], "lowest_form": {"segregation_energy_eV": {"r²SCAN": -0.02, "PBEsol": -0.02, "RPBE": -0.01}, "agreement": "In r²SCAN, PBEsol and RPBE the value is within 0.05 eV of zero."}, "cohesion": {"method": "The cell is parted at the weakest cut that was found for the clean boundary (others may be as weak) by 13 Å of vacuum, with a dipole correction, and relaxed. The change in the work of separation is the guest's energy on the faces less that in its lowest form at the boundary (Rice and Wang's measure), so a positive one strengthens it and a negative one embrittles it. This is ideal brittle parting, with no plasticity, and it matters only as far as the guest gathers there. r²SCAN relaxed 3 of the potential's forms on the faces.", "lab_check": "This sort passed its lab check, of the sign of a guest's effect on cohesion in metals. Most of those measurements are loose, and the size of the change is unchecked.", "with_the_guest_in_its_lowest_form_on_or_just_under_either_face": {"form": "in place of Cu, 0.3 Å beyond the outermost plane of a face", "r²SCAN": {"site_without_the_guest": {"neighbours": "9 Cu at a mean 2.52 Å"}, "guest_to_neighbours_A": {"Cu": [2.55, 2.55, 2.55, 2.55, 2.55, 2.55, 2.7, 2.7, 2.7]}, "largest_move_of_the_host_A": 0.04, "guest_Bader_charge_e": -0.44, "change_in_work_function_eV": -0.09, "segregation_energy_eV": -1.33}, "change_in_work_of_separation_eV_per_guest": {"r²SCAN": -1.31, "PBEsol": -1.18, "RPBE": -1.02}, "at_this_coverage": {"r²SCAN": {"J_m2": -0.32, "percent_of_the_clean_work": -10.0}}, "agreement": "The methods agree on the sign. In r²SCAN, PBEsol and RPBE it lowers the work of separation of the boundary. They span 0.29 eV, or 22% of the largest."}, "with_the_guest_left_where_that_cut_finds_it": "the same form"}, "structure": {"about": "The lowest form at the boundary, relaxed in r²SCAN, in Å, from the guest outwards. The boundary is normal to z.", "cell": [[7.585, -4.379, 0.0], [7.585, 4.379, 0.0], [0.0, 0.0, 24.772]], "atoms": "As 0.00 0.00 0.00; Cu 1.28 2.22 0.00; Cu -1.28 -2.22 0.00; Cu 2.56 0.00 0.00; Cu 1.28 -2.22 0.00; Cu -2.56 0.00 0.00; Cu -1.28 2.22 0.00; Cu -1.28 0.74 -2.10; Cu -1.28 0.74 2.10; Cu 0.00 -1.48 -2.10; Cu 1.28 0.74 -2.10; Cu 0.00 -1.48 2.10; Cu 1.29 0.74 2.10; Cu 0.00 2.93 -2.08; Cu 0.00 2.93 2.09; Cu -2.54 -1.47 -2.08; Cu -2.54 -1.47 2.09; Cu 2.54 -1.47 -2.08; Cu 2.54 -1.47 2.09; Cu 3.79 2.19 0.00; Cu 0.00 -4.38 0.00; Cu -3.79 2.19 0.00; Cu -2.53 2.92 -2.08; Cu -3.79 0.73 -2.08; Cu -3.79 0.73 2.08; Cu -2.53 2.92 2.08; Cu 3.80 0.73 -2.08; Cu 0.01 1.46 -4.14; Cu -1.26 -0.73 -4.14; Cu 3.80 0.73 2.08; Cu 0.01 1.46 4.15; Cu -1.26 -0.74 4.15; Cu 1.27 -0.73 -4.14; Cu 1.27 -0.73 4.14; Cu 5.06 0.00 0.00; Cu -5.06 0.00 0.00; Cu -2.52 1.46 -4.14; Cu -2.52 1.46 4.14; Cu 2.54 1.46 -4.14; Cu 0.01 -2.93 -4.14; Cu 0.01 -2.93 4.14; Cu 2.54 1.46 4.14; Cu -5.05 -1.46 -2.08; Cu -5.05 -1.46 2.08; Cu -1.26 3.64 -4.14; Cu -3.79 -0.73 -4.14; Cu -3.79 -0.73 4.14; Cu -1.26 3.64 4.14; Cu 1.27 3.64 -4.14; Cu -2.52 -2.92 -4.14; Cu -2.52 -2.92 4.14; Cu 1.27 3.64 4.14; Cu 3.80 -0.73 -4.14; Cu 3.80 -0.73 4.14; Cu 0.01 -0.01 -6.21; Cu 0.01 -0.01 6.21; Cu -6.31 0.73 -2.08; Cu -6.32 0.73 2.08; Cu -5.05 1.45 -4.14; Cu -5.05 1.45 4.14; Cu -1.25 2.18 -6.20; Cu -2.52 -0.01 -6.20; Cu 6.32 0.73 -2.08; Cu -1.25 2.18 6.20; Cu -2.51 -0.01 6.20; Cu 6.32 0.73 2.08; Cu 1.28 2.18 -6.20; Cu -1.25 -2.20 -6.20; Cu 1.28 2.18 6.20; Cu -1.25 -2.20 6.20; Cu 2.54 -0.01 -6.20; Cu 1.28 -2.20 -6.20; Cu 2.54 -0.01 6.20; Cu 1.27 -2.20 6.20; Cu -3.78 2.18 -6.20; Cu -3.78 2.18 6.20; Cu 0.01 4.37 -6.20; Cu -3.78 -2.20 -6.20; Cu 0.01 4.37 6.20; Cu -3.78 -2.20 6.20; Cu -5.04 -0.01 -6.20; Cu -5.05 -0.01 6.20; Cu 5.07 -0.01 -6.20; Cu 5.07 -0.01 6.20; Cu -1.25 0.72 -8.26; Cu -1.25 0.72 8.27; Cu 1.28 0.72 -8.26; Cu 0.02 -1.47 -8.26; Cu 1.28 0.72 8.27; Cu 0.02 -1.47 8.27; Cu 0.02 2.91 -8.26; Cu -2.51 -1.47 -8.26; Cu 0.02 2.91 8.26; Cu -2.51 -1.47 8.26; Cu 2.55 -1.47 -8.26; Cu 2.54 -1.47 8.26; Cu -2.51 2.91 -8.26; Cu -3.78 0.72 -8.26; Cu -2.51 2.91 8.26; Cu -3.78 0.72 8.26; Cu 2.55 2.91 -8.26; Cu -1.25 -3.66 -8.26; Cu 2.54 2.91 8.26; Cu 3.81 0.72 -8.26; Cu 3.81 0.72 8.26; Cu -6.30 0.72 -8.26; Cu -6.31 0.72 8.26; Cu 0.02 1.45 -10.32; Cu -1.24 -0.74 -10.32; Cu 0.02 1.45 10.32; Cu -1.24 -0.74 10.32; Cu 1.29 -0.74 -10.32; Cu 1.29 -0.74 10.32; Cu 6.34 0.72 8.26; Cu -2.51 1.45 -10.32; Cu -2.51 1.45 10.32; Cu 0.02 -2.93 -10.32; Cu 2.55 1.45 -10.32; Cu 0.02 -2.93 10.32; Cu 2.55 1.45 10.32; Cu -3.77 -0.74 -10.32; Cu -1.24 3.64 -10.32; Cu -3.77 -0.74 10.32; Cu -1.24 3.64 10.32; Cu 1.29 3.64 -10.32; Cu -2.50 -2.93 -10.32; Cu -2.51 -2.93 10.32; Cu 1.29 3.64 10.32; Cu 3.81 -0.74 -10.32; Cu 3.81 -0.74 10.32; Cu -5.03 1.45 -10.32; Cu -5.04 1.45 10.32; Cu 0.03 -0.02 -12.38; Cu -1.24 2.17 -12.38; Cu -2.50 -0.02 -12.38; Cu 1.29 2.17 -12.38; Cu -1.24 -2.21 -12.38; Cu 1.29 -2.21 -12.38; Cu 2.56 -0.02 -12.38; Cu -3.76 2.17 -12.38; Cu -3.76 -2.21 -12.38; Cu 0.03 4.36 -12.38; Cu -5.03 -0.02 -12.38; Cu 5.09 -0.02 -12.38"}, "run_times": ["relaxations with the learned potential PET-MAD, which propose the guest's sites, 3 runs (108 to 144 atoms): 93 to 102 s each on 16 vCPUs (Intel Xeon).", "r²SCAN relaxation, 8 runs (108 to 144 atoms): 87 to 280 s each on 8 vCPUs (AMD EPYC).", "r²SCAN single point, with a search for lower electronic states, in the DFT code, 7 runs (108 to 144 atoms): 354 to 2,199 s each on 16 vCPUs (AMD EPYC, Intel Xeon).", "PBEsol stresses of the perfect crystal, for its lattice, in the DFT code (1 atoms): 4 s on 16 vCPUs (AMD EPYC).", "PBEsol single point, with a search for lower electronic states, in the DFT code, 2 runs (108 atoms): 319 to 328 s each on 8 vCPUs (AMD EPYC).", "RPBE stresses of the perfect crystal, for its lattice, in the DFT code (1 atoms): 5 s on 16 vCPUs (AMD EPYC).", "RPBE single point, with a search for lower electronic states, in the DFT code, 2 runs (108 atoms): 351 to 466 s each on 8 vCPUs (AMD EPYC).", "PBEsol single point, with a search for lower electronic states, in the DFT code, 2 runs (144 atoms): 28 to 35 s each on one H200.", "PBEsol single point, with a search for lower electronic states, in the DFT code, 2 runs (144 atoms): 351 to 882 s each on 16 vCPUs (AMD EPYC, Intel Xeon 6975P-C).", "RPBE single point, with a search for lower electronic states, in the DFT code, 2 runs (144 atoms): 29 to 42 s each on one H200.", "RPBE single point, with a search for lower electronic states, in the DFT code, 2 runs (144 atoms): 362 to 568 s each on 16 vCPUs (AMD EPYC).", "r²SCAN relaxation, 5 runs (144 to 145 atoms): 144 to 394 s each on 16 vCPUs (AMD EPYC, AMD EPYC 9755, Intel Xeon, Intel Xeon 6975P-C)."]}